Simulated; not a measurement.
{"formula": "Ba2ScSbO6", "space_group": "Fm-3m", "property": "elastic stiffness", "method": {"name": "r²SCAN, from the stresses under strains of about 1% with the atoms relaxed, at 0 K", "program": "dft", "known_error": "In our tests of r²SCAN on semiconductors and insulators without moments, the bulk modulus was typically 6% from the measured one (167 crystals), and the shear modulus 4%, mostly too high (57)."}, "notes": ["The constants are the independent ones, in Voigt's notation.", "The first three moduli are a polycrystal's, as Hill's means of Reuss's and Voigt's bounds, and they give the sound speeds and the Debye temperature. The hydrostatic bulk modulus is a single crystal's, in the limit of zero pressure. The minimum conductivity is Cahill's estimate of what vibrations alone would carry in the same solid fully disordered, at high temperature, and isn't the crystal's.", "An elastically stable crystal can still have unstable vibrations.", "The values leave out spin–orbit coupling.", "The remaining notes are on the crystal's structure and ground state.", "The gap in r²SCAN is typically 20 to 30% too narrow, by our tests."], "values": {"bulk_modulus_GPa": 154, "shear_modulus_GPa": 101, "young_modulus_GPa": 248, "poisson_ratio": 0.23, "elastically_stable": true, "elastic_constants_GPa": {"C11": 281, "C12": 90.7, "C44": 105}, "density_g_per_cm3": 6.42, "hydrostatic_bulk_modulus_GPa": 154, "bulk_modulus_bounds_GPa": [154, 154], "shear_modulus_bounds_GPa": [101, 101], "universal_anisotropy_index": 0.01, "bulk_over_shear_modulus": 1.53, "young_moduli_along_x_y_z_GPa": [236, 236, 236], "linear_compressibilities_along_x_y_z_per_TPa": [2.16, 2.16, 2.16], "longitudinal_sound_speed_km_per_s": 6.7, "transverse_sound_speed_km_per_s": 3.96, "mean_sound_speed_km_per_s": 4.39, "debye_temperature_K": 543, "minimum_lattice_thermal_conductivity_W_per_m_K": 1.4}, "measured": ["Measured on Ba2ScSbO6 (tetragonal): density 6.54 g/cm³."], "structure": {"cell": {"a": 8.221}, "sites": [["Ba", "8c", 0.25, 0.25, 0.25], ["Sc", "4a", 0, 0, 0], ["Sb", "4b", 0.5, 0.5, 0.5], ["O", "24e", 0.257, 0, 0]], "relaxed_in": "r²SCAN", "starting_structure": "a guess, made by putting other elements into a known structure and scaling its cell"}, "ground_state": {"method": "r²SCAN", "program": "dft", "energy_above_hull_meV_per_atom": 0, "magnetic_order": "none"}, "notes_on_the_results": {"notes": ["The remaining notes are on the crystal's structure and ground state.", "The crystal's relaxation began in space group P2_1/c with 20 atoms in the primitive cell, and ended within 0.03 Å of the higher symmetry of space group Fm-3m."]}, "run_times": {"this_property": ["r²SCAN relaxation in a fixed cell for the elastic constants, 2 runs (10 atoms, 5×5×5 k-mesh, 4 steps): 19 to 21 s each on 4 vCPUs (Intel Xeon)."]}}